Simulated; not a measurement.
{"property": "how strain changes a point defect's energies", "host": "orthorhombic Si2N2O", "formula": "Si2N2O", "defect": "Al on a site of Si paired with Al on a site of Si", "symbol": "Al_Si–Al_Si", "method": "Plane-wave PAW DFT, in a supercell of 160 sites with one k-point away from Γ, Gaussian smearing of 0.01 eV and no symmetry, at 0 K and without vibrations, dispersion or spin–orbit coupling. Each charge starts from its own lowest site, structure and spin, which a search of many sites, rebonded shapes and random moves had found in r²SCAN and HSE06, without strain and with an older build. HSE06 relaxed the atoms to 0.005 eV/Å without strain, and to 0.01 at each strain of the series. DD-r²SCAN, r²SCAN and HSEsol each moved the atoms again, without strain. Each method has its own lattice and elastic constants, and its cutoff's middle is 510 eV in HSE06, 570 eV in DD-r²SCAN, 570 eV in r²SCAN and 570 eV in HSEsol. DD-r²SCAN is a dielectric-dependent global hybrid on r²SCAN, whose 31.1% of exact exchange is the inverse of r²SCAN's optical permittivity. Each relaxed cell was searched for lower electronic states, with an open shell's net spin held. A strained one starts from the unstrained structure and magnetic order, so another form may come lower under strain. Dipoles come from the stress less the perfect supercell's, averaged over the defect's own symmetry. Charged formation energies have Kumagai and Oba's correction, with r²SCAN's static permittivity and its slope in the strain. Their dipoles take the band edge's own slope, in place of the program's estimated offset.", "known_error": "Against measurements, and as a share of their mean size, HSE06 missed the volumes of 12 dopants in Si, Ge, GaAs and diamond by 20% on average, the pressure shifts of 16 levels in Si, Ge, GaAs and InP by 19%, and the traceless dipoles of 6 defects in Si and diamond by 26%, with every clear sign right. Most of those levels' shifts are largely the band's own. No other host was checked, and so no oxide or nitride.", "definitions": "Strain and stress are positive in tension. The conventional cell's a lies along x and its b in the plane of x and y, and tensors are listed as xx, yy, zz, yz, xz and xy. The elastic dipole is minus the formation energy's slope in the strain, with the atoms' chemical potentials fixed. The relaxation volume is that energy's slope in the pressure, where 1 Å³ is 6.24 meV/GPa. It's the crystal's change of volume at a fixed number of sites. An atom's listed neighbours are only its nearest, and may leave out bonds that are over about a tenth longer. A charged defect's values depend on where its electrons go, and have the Fermi level tied to the valence band's top unless they name the conduction band. Where a strain splits either edge, dipoles and slopes take its mean, while the series takes the highest valence state and the lowest conduction one. Under biaxial strain the crystal is a film on the named plane with a free face, and under uniaxial stress a bar along the named direction with free sides, both by linear elasticity. The values hold only for the printed form and its copies under the host's symmetry. Any form on an unlike site or along an unlike bond wasn't strained, though it can lie close in energy and have slopes of the other sign.", "notes": ["By the search it can also take the charge -2, at which it wasn't strained.", "All the methods share a supercell and k-point that needn't have the host's symmetry. Where an unpaired electron has nearly equal orbitals to choose from, that can pick one or turn the dipole.", "r²SCAN has no value for the charge +1, since a carrier spread over the supercell."], "host_crystal": {"space_group": "Cmc2_1", "a_b_c_Å": {"HSE06": [8.887, 5.506, 4.857], "DD-r²SCAN": [8.832, 5.474, 4.829], "r²SCAN": [8.885, 5.501, 4.856], "HSEsol": [8.856, 5.485, 4.836]}, "volume_per_atom_Å3": {"HSE06": 11.88, "DD-r²SCAN": 11.67, "r²SCAN": 11.87, "HSEsol": 11.75}, "bulk_modulus_GPa": {"HSE06": 143, "DD-r²SCAN": 147, "r²SCAN": 134, "HSEsol": 139}, "elastic_constants_in_HSE06_GPa": {"C11": 337, "C12": 91, "C13": 59, "C22": 260, "C23": 39, "C33": 337, "C44": 143, "C55": 64, "C66": 80}, "band_gap_eV": {"HSE06": 6.59, "DD-r²SCAN": 8.2, "r²SCAN": 5.63, "HSEsol": 6.57}, "gap_under_pressure_meV_per_GPa": {"HSE06": 57.8, "DD-r²SCAN": 63.2, "r²SCAN": 66.4, "HSEsol": 59.0}, "dipole_to_add_per_unit_charge_for_the_conduction_band_in_HSE06_eV": [11.1, 5.8, 9.1, 0.0, 0.0, 0.0]}, "states": [{"charge": 1, "net_spin_μB": 3, "structure_in_HSE06": {"point_group_within_0.04_Å": "1", "in_words": "One Al has 1 O at 1.68 Å and 3 N at 1.80 to 1.90 Å, and lies on a site of Si, which in the perfect crystal has 4 neighbours at a mean 1.70 Å. One Al has 1 O at 1.67 Å and 3 N at 1.79 to 1.89 Å, and lies 0.16 Å from a site of Si, which in the perfect crystal has 4 neighbours at a mean 1.70 Å. The largest moments, in μB, are 0.74 on N, 0.66 on N and 0.64 on N.", "nearest_atoms_Å": ["Al -0.74 1.43 -0.05", "Al 0.74 -1.43 0.05", "O -2.38 1.75 -0.21", "O 2.33 -1.06 -0.33", "N 0.38 2.59 -0.83", "N 0.22 -1.61 1.76", "N -0.33 -0.21 -0.86", "N -0.22 1.11 1.74", "N 0.21 -3.04 -0.82"]}, "Bader_charges_and_volumes_in_HSE06": "Al +2.53 e and 3.6 Å³; Al +2.53 e and 3.6 Å³; the perfect host's N -2.39 e and 17.4 Å³; the perfect host's O -1.69 e and 17.7 Å³; the perfect host's Si +3.24 e and 3.0 Å³", "elastic_dipole_eV": {"HSE06": [11.1, 6.6, 13.5, -1.9, -1.2, -0.9], "DD-r²SCAN": [10.5, 6.7, 13.4, -2.0, -1.3, -1.2], "HSEsol": [10.3, 5.5, 12.9, -1.9, -1.2, -0.8]}, "relaxation_volume_Å3": {"HSE06": 11.2, "DD-r²SCAN": 10.8, "HSEsol": 10.5}, "relaxation_volume_with_the_Fermi_level_at_the_conduction_band_Å3": {"HSE06": 20.5, "DD-r²SCAN": 20.9, "HSEsol": 20.0}, "slopes_of_the_formation_energy": {"meV_per_%_of_biaxial_strain": {"(0 0 1)": {"HSE06": -137, "DD-r²SCAN": -136, "HSEsol": -122}}, "meV_per_%_of_strain_under_uniaxial_stress": {"[1 0 0]": {"HSE06": -70, "DD-r²SCAN": -66, "HSEsol": -68}}}}, {"charge": 0, "net_spin_μB": 2, "structure_in_HSE06": {"point_group_within_0.04_Å": "1", "in_words": "One Al has 1 O at 1.70 Å and 3 N at 1.81 to 1.87 Å, and lies on a site of Si, which in the perfect crystal has 4 neighbours at a mean 1.70 Å. One Al has 1 O at 1.68 Å and 3 N at 1.79 to 1.89 Å, and lies 0.16 Å from a site of Si, which in the perfect crystal has 4 neighbours at a mean 1.70 Å. The largest moments, in μB, are 0.72 on N, 0.63 on N and 0.10 on N.", "nearest_atoms_Å": ["Al -0.74 1.46 -0.02", "Al 0.73 -1.46 0.02", "O -2.37 1.80 -0.17", "O 2.33 -0.97 -0.28", "N 0.38 2.63 -0.80", "N 0.27 -3.01 -0.79", "N 0.24 -1.57 1.78", "N -0.31 -0.16 -0.83", "N -0.21 1.15 1.77"]}, "Bader_charges_and_volumes_in_HSE06": "Al +2.53 e and 3.5 Å³; Al +2.53 e and 3.6 Å³", "elastic_dipole_eV": {"HSE06": [14.3, 7.6, 14.6, -1.5, -2.1, 0.3], "DD-r²SCAN": [14.3, 8.0, 14.6, -1.5, -2.4, 0.2], "r²SCAN": [14.4, 7.1, 14.9, -1.7, -1.2, 1.1], "HSEsol": [14.0, 6.9, 14.2, -1.5, -2.1, 0.4]}, "relaxation_volume_Å3": {"HSE06": 13.1, "DD-r²SCAN": 12.8, "r²SCAN": 13.8, "HSEsol": 12.8}, "slopes_of_the_formation_energy": {"meV_per_%_of_biaxial_strain": {"(0 0 1)": {"HSE06": -177, "DD-r²SCAN": -183, "r²SCAN": -179, "HSEsol": -170}}, "meV_per_%_of_strain_under_uniaxial_stress": {"[1 0 0]": {"HSE06": -98, "DD-r²SCAN": -98, "r²SCAN": -104, "HSEsol": -99}}}}, {"charge": -1, "net_spin_μB": 1, "structure_in_HSE06": {"point_group_within_0.04_Å": "1", "in_words": "One Al has 1 O at 1.70 Å and 3 N at 1.81 to 1.87 Å, and lies on a site of Si, which in the perfect crystal has 4 neighbours at a mean 1.70 Å. One Al has 1 O at 1.70 Å and 3 N at 1.81 to 1.89 Å, and lies 0.17 Å from a site of Si, which in the perfect crystal has 4 neighbours at a mean 1.70 Å. The largest moments, in μB, are 0.72 on N.", "nearest_atoms_Å": ["Al -0.74 1.45 0.00", "Al 0.73 -1.45 0.00", "O -2.37 1.76 -0.35", "O 2.33 -0.99 -0.36", "N 0.27 -1.58 1.74", "N 0.37 2.62 -0.85", "N -0.30 1.18 1.74", "N 0.27 -3.01 -0.83", "N -0.30 -0.16 -0.88"]}, "Bader_charges_and_volumes_in_HSE06": "Al +2.53 e and 3.6 Å³; Al +2.53 e and 3.6 Å³", "elastic_dipole_eV": {"HSE06": [16.8, 8.9, 15.5, -1.7, -1.1, 1.6], "DD-r²SCAN": [17.3, 9.2, 15.9, -1.8, -1.2, 1.7], "r²SCAN": [16.4, 8.4, 15.5, -1.6, -1.0, 1.4], "HSEsol": [16.6, 8.6, 15.2, -1.7, -1.1, 1.6]}, "relaxation_volume_Å3": {"HSE06": 14.7, "DD-r²SCAN": 14.7, "r²SCAN": 15.3, "HSEsol": 14.7}, "relaxation_volume_with_the_Fermi_level_at_the_conduction_band_Å3": {"HSE06": 5.4, "DD-r²SCAN": 4.5, "r²SCAN": 4.7, "HSEsol": 5.3}, "slopes_of_the_formation_energy": {"meV_per_%_of_biaxial_strain": {"(0 0 1)": {"HSE06": -212, "DD-r²SCAN": -222, "r²SCAN": -211, "HSEsol": -210}}, "meV_per_%_of_strain_under_uniaxial_stress": {"[1 0 0]": {"HSE06": -117, "DD-r²SCAN": -122, "r²SCAN": -119, "HSEsol": -118}}}}], "levels": [{"transition": "(+1/0)", "notes": ["In HSE06 and HSEsol it lies outside the gap."], "above_the_valence_band_eV": {"HSE06": 0.0, "DD-r²SCAN": 0.89, "HSEsol": -0.05}, "growth_of_its_distance_from_the_valence_band_meV_per_GPa": {"HSE06": 11, "DD-r²SCAN": 13, "HSEsol": 14}, "growth_of_its_distance_from_the_conduction_band_meV_per_GPa": {"HSE06": 46, "DD-r²SCAN": 50, "HSEsol": 45}}, {"transition": "(0/-1)", "above_the_valence_band_eV": {"HSE06": 0.71, "DD-r²SCAN": 1.6, "r²SCAN": 0.32, "HSEsol": 0.67}, "growth_of_its_distance_from_the_valence_band_meV_per_GPa": {"HSE06": 10, "DD-r²SCAN": 11, "r²SCAN": 9, "HSEsol": 12}, "growth_of_its_distance_from_the_conduction_band_meV_per_GPa": {"HSE06": 48, "DD-r²SCAN": 52, "r²SCAN": 57, "HSEsol": 47}}], "agreement_of_the_methods": "Each of the defect's volumes and slopes has 3 to 4 methods. Of the 15 that aren't close to zero, they agree on every sign, and their range is a median 7% of the largest size. They agree on the order of the charges' volumes.", "series_in_HSE06": {"hydrostatic_pressure": {"volume_change_%": [-1.5, 0.0, 1.5], "pressure_GPa": [2.08, 0.0, -2.21], "band_gap_eV": [6.716, 6.587, 6.467], "charge_+1": {"change_in_formation_energy_meV": [136, 0, -164], "the_same_at_the_conduction_band_meV": [265, 0, -284], "mean_distance_from_Al_to_its_1_nearest_O_Å": [1.673, 1.675, 1.677]}, "charge_0": {"change_in_formation_energy_meV": [166, 0, -184], "mean_distance_from_Al_to_its_1_nearest_O_Å": [1.686, 1.688, 1.69]}, "charge_-1": {"change_in_formation_energy_meV": [193, 0, -202], "mean_distance_from_Al_to_its_1_nearest_O_Å": [1.699, 1.7, 1.703]}, "(+1/0)_above_the_valence_band_eV": [0.025, -0.005, -0.025], "notes": ["At 0 and +1.5%, (+1/0) lies in the valence band, so the charge +1 isn't stable in the gap there, though the supercell holds it."], "(0/-1)_above_the_valence_band_eV": [0.736, 0.71, 0.691]}, "biaxial_strain_on_(0 0 1)": {"strain_%": [-2.0, -1.0, 0.0, 1.0, 2.0], "stress_GPa": [-6.86, -3.59, 0.0, 3.87, 7.85], "volume_change_per_unit_strain": 1.71, "band_gap_eV": [6.892, 6.735, 6.587, 6.447, 6.306], "rise_of_the_valence_top_beyond_its_mean_slope_meV": [-27, -7, 0, -6, -22], "charge_+1": {"change_in_formation_energy_meV": [148, 104, 0, -168, -389], "the_same_at_the_conduction_band_meV": [452, 252, 0, -308, -670], "mean_distance_from_Al_to_its_1_nearest_O_Å": [1.671, 1.672, 1.675, 1.68, 1.685]}, "charge_0": {"change_in_formation_energy_meV": [277, 157, 0, -197, -429], "mean_distance_from_Al_to_its_1_nearest_O_Å": [1.682, 1.684, 1.688, 1.692, 1.698]}, "charge_-1": {"change_in_formation_energy_meV": [382, 202, 0, -225, -471], "mean_distance_from_Al_to_its_1_nearest_O_Å": [1.695, 1.697, 1.7, 1.705, 1.712]}, "(+1/0)_above_the_valence_band_eV": [0.125, 0.048, -0.005, -0.034, -0.045], "notes": ["At 0, +1% and +2%, (+1/0) lies in the valence band, so the charge +1 isn't stable in the gap there, though the supercell holds it."], "(0/-1)_above_the_valence_band_eV": [0.815, 0.754, 0.71, 0.682, 0.667]}, "uniaxial_stress_along_[1 0 0]": {"strain_%": [-1.0, 0.0, 1.0], "stress_GPa": [-2.97, 0.0, 3.0], "volume_change_per_unit_strain": 0.53, "band_gap_eV": [6.659, 6.587, 6.501], "charge_+1": {"change_in_formation_energy_meV": [61, 0, -80], "the_same_at_the_conduction_band_meV": [133, 0, -167], "mean_distance_from_Al_to_its_1_nearest_O_Å": [1.673, 1.675, 1.679]}, "charge_0": {"change_in_formation_energy_meV": [90, 0, -106], "mean_distance_from_Al_to_its_1_nearest_O_Å": [1.685, 1.688, 1.691]}, "charge_-1": {"change_in_formation_energy_meV": [110, 0, -123], "mean_distance_from_Al_to_its_1_nearest_O_Å": [1.698, 1.7, 1.704]}, "(+1/0)_above_the_valence_band_eV": [0.023, -0.005, -0.03], "notes": ["At 0 and +1%, (+1/0) lies in the valence band, so the charge +1 isn't stable in the gap there, though the supercell holds it."], "(0/-1)_above_the_valence_band_eV": [0.73, 0.71, 0.692]}}, "run_times": ["HSE06 relaxation and search for lower states of the perfect supercell, in the DFT code (160 atoms): 24 s on one H200.", "HSE06 relaxation and search for lower states, in the DFT code, 3 runs (160 atoms): 25 to 33 s each on one H100.", "HSE06 relaxations and searches for lower states under strain of the perfect supercell, in the DFT code, 3 runs (160 atoms): 44 to 80 s each on one H200.", "HSE06 relaxations and searches for lower states under strain, in the DFT code, 3 runs (160 atoms): 152 to 209 s each on one H100.", "DD-r²SCAN relaxation and search for lower states of the perfect supercell, in the DFT code (160 atoms): 47 s on one H200.", "DD-r²SCAN relaxation and search for lower states, in the DFT code, 3 runs (160 atoms): 40 to 53 s each on one H100.", "r²SCAN relaxation and search for lower states of the perfect supercell, in the DFT code (160 atoms): 101 s on 8 vCPUs (AMD EPYC).", "r²SCAN relaxation and search for lower states, in the DFT code, 3 runs (160 atoms): 204 to 578 s each on 8 vCPUs (AMD EPYC 9755).", "HSEsol relaxation and search for lower states of the perfect supercell, in the DFT code (160 atoms): 34 s on one H200.", "HSEsol relaxation and search for lower states, in the DFT code, 3 runs (160 atoms): 43 to 59 s each on one H100."]}